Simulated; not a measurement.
{"formula": "Pd3AuAl2", "space_group": "P2_1/m", "property": "orbital make-up of the electronic states", "method": {"name": "r²SCAN, with Löwdin's projections of the states", "program": "our DFT code", "known_error": "In our tests on 61 crystals, our DFT code and VASP agreed within 0.05 eV on a centre and 1 point on a share nine times in ten, but another choice of orbitals often changes a share by 10 to 60% of itself, and typically moves a centre by 0.1 eV, or by 0.3 for an early metal's d and 0.7 for a metal's p."}, "notes": ["Our DFT code projects the states on free atoms' orbitals, made orthogonal by Löwdin's method, and our own script averages over energy, so counts and shares are approximate.", "A shell's centre is the mean energy of the middle 80% of its filled states, over all its element's atoms, and its marks are the means around their 10% and 90% points. Its count includes its share of the bonds, so a formally empty shell has one too.", "Energies are from the Fermi level, and states are counted down to −12 eV, or −17 for Al 3p. A shell may have gaps between its marks, so its centre is a mean and needn't be a level. Weight in a distant band can pull a mark far out, and the centre too.", "Densities of states are of both spins, and are converged to about 5%, except beside narrow peaks and in dips. Those at the Fermi level are averaged over about 0.1 eV, so beside a steep edge they take in its tail.", "The rest of the states lies in shells that aren't named, such as most elements' outer s, or in no orbital, as between the atoms. Most metals' empty p shells aren't projected on, so their neighbours' counts and shares take in part of that weight.", "These states are calculated without spin–orbit coupling, which would split Au 5d."], "structure": {"cell": {"a": 5.473, "b": 4.11, "c": 7.895, "beta": 90.6}, "sites": [["Pd", "2e", 0.0465, 0.25, 0.2058], ["Pd", "2e", 0.1695, 0.25, 0.5641], ["Pd", "2e", 0.661, 0.25, 0.9361], ["Au", "2e", 0.5476, 0.25, 0.2925], ["Al", "2e", 0.1882, 0.25, 0.8947], ["Al", "2e", 0.7218, 0.25, 0.6156]], "relaxed_in": "r²SCAN", "starting_structure": "a guess, made by putting other elements into another crystal's structure, and relaxing or resizing it with learned potentials"}, "values": {"filled_shells": {"Pd 4d": {"electrons_per_atom": 9.4, "centre_eV": -3.43, "lower_mark_eV": -5.6, "upper_mark_eV": -1.8}, "Au 5d": {"electrons_per_atom": 9.6, "centre_eV": -5.23, "lower_mark_eV": -6.6, "upper_mark_eV": -2.8}, "Al 3p": {"electrons_per_atom": 2.1, "centre_eV": -4.07, "lower_mark_eV": -7.3, "upper_mark_eV": -0.6}}, "states_at_the_fermi_level_per_eV_per_atom": 0.22, "mean_states_per_eV_per_atom_in_ranges_from_the_fermi_level": {"−1.5 to 0 eV": 0.36, "−0.3 to 0 eV": 0.27, "0 to 0.3 eV": 0.19, "0 to 1.5 eV": 0.25}, "shares_at_the_fermi_level_percent": {"Al 3p": 42, "Pd 4d": 33, "Au 5d": 5, "the rest": 20}, "states_at_the_fermi_level_per_eV_per_atom_of_its_element": {"Pd 4d": 0.14, "Au 5d": 0.069, "Al 3p": 0.27}}, "ground_state": {"method": "r²SCAN", "program": "our DFT code", "energy_above_hull_meV_per_atom": 0, "magnetic_order": "none"}, "notes_on_the_results": {"notes": ["Within 1.5 eV of the Fermi level the density of states, per eV and atom and averaged over about 0.1 eV, is highest (0.53) at the lower end of that range. Within 1.5 eV of the Fermi level it is lowest (0.19) at +0.15 eV."]}, "run_times": {"this_property": ["Our DFT code, r²SCAN single point with density of states (12 atoms, 315 k-points, 1,728-point k-mesh for the density of states): 44 s on 16 vCPUs (AMD EPYC)."]}}